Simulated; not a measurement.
{"property": "how strain changes a point defect's energies", "host": "polar Hf0.5Zr0.5O2 with its cations ordered", "formula": "HfZrO4", "defect": "Ta on a site of Hf paired with Y on a site of Zr", "symbol": "Ta_Hf–Y_Zr", "method": "Plane-wave PAW DFT, in a supercell of 144 sites with one k-point away from Γ, Gaussian smearing of 0.01 eV and no symmetry, at 0 K and without vibrations, dispersion or spin–orbit coupling. Each charge starts from its own lowest site, structure and spin, which a search of many sites, rebonded shapes and random moves had found in r²SCAN and HSE06, without strain and with an older build. HSE06 relaxed the atoms to 0.005 eV/Å without strain, and to 0.01 at each strain of the series. DD-r²SCAN and r²SCAN each moved the atoms again, without strain. Each method has its own lattice and elastic constants, and its cutoff's middle is 510 eV in HSE06, 570 eV in DD-r²SCAN and 570 eV in r²SCAN. DD-r²SCAN is a dielectric-dependent global hybrid on r²SCAN, whose 20.5% of exact exchange is the inverse of r²SCAN's optical permittivity. Each relaxed cell was searched for lower electronic states, with an open shell's net spin held. A strained one starts from the unstrained structure and magnetic order, so another form may come lower under strain. Dipoles come from the stress less the perfect supercell's, averaged over the defect's own symmetry. Charged formation energies have Kumagai and Oba's correction, with r²SCAN's static permittivity and its slope in the strain. Their dipoles take the band edge's own slope, in place of the program's estimated offset.", "known_error": "Against measurements, and as a share of their mean size, HSE06 missed the volumes of 12 dopants in Si, Ge, GaAs and diamond by 20% on average, the pressure shifts of 16 levels in Si, Ge, GaAs and InP by 19%, and the traceless dipoles of 6 defects in Si and diamond by 26%, with every clear sign right. Most of those levels' shifts are largely the band's own. No other host was checked, and so no oxide or nitride.", "definitions": "Strain and stress are positive in tension. The conventional cell's a lies along x and its b in the plane of x and y, and tensors are listed as xx, yy, zz, yz, xz and xy. The elastic dipole is minus the formation energy's slope in the strain, with the atoms' chemical potentials fixed. The relaxation volume is that energy's slope in the pressure, where 1 Å³ is 6.24 meV/GPa. It's the crystal's change of volume at a fixed number of sites. An atom's listed neighbours are only its nearest, and may leave out bonds that are over about a tenth longer. A charged defect's values depend on where its electrons go, and have the Fermi level tied to the valence band's top unless they name the conduction band. Where a strain splits either edge, dipoles and slopes take its mean, while the series takes the highest valence state and the lowest conduction one. Under biaxial strain the crystal is a film on the named plane with a free face, and under uniaxial stress a bar along the named direction with free sides, both by linear elasticity. The values hold only for the printed form and its copies under the host's symmetry. Any form on an unlike site or along an unlike bond wasn't strained, though it can lie close in energy and have slopes of the other sign.", "notes": ["By the search it can also take the charge -5, -4, -3 and +1, at which it wasn't strained.", "All the methods share a supercell and k-point that needn't have the host's symmetry. Where an unpaired electron has nearly equal orbitals to choose from, that can pick one or turn the dipole."], "host_crystal": {"space_group": "Pc", "a_b_c_Å": {"HSE06": [5.256, 5.046, 5.072], "DD-r²SCAN": [5.242, 5.034, 5.059], "r²SCAN": [5.265, 5.051, 5.078]}, "β_in_HSE06_degrees": 90.2, "volume_per_atom_Å3": {"HSE06": 11.21, "DD-r²SCAN": 11.13, "r²SCAN": 11.25}, "bulk_modulus_GPa": {"HSE06": 215, "DD-r²SCAN": 227, "r²SCAN": 214}, "elastic_constants_in_HSE06_GPa": {"C11": 370, "C12": 141, "C13": 105, "C22": 415, "C23": 132, "C25": 3, "C33": 406, "C35": 3, "C44": 95, "C46": -2, "C55": 88, "C66": 130}, "band_gap_eV": {"HSE06": 5.63, "DD-r²SCAN": 6.36, "r²SCAN": 4.47}, "gap_under_pressure_meV_per_GPa": {"HSE06": 10.9, "DD-r²SCAN": 13.5, "r²SCAN": 13.0}, "dipole_to_add_per_unit_charge_for_the_conduction_band_in_HSE06_eV": [-0.3, 3.6, 4.3, 0.0, 0.6, 0.0]}, "states": [{"charge": 0, "net_spin_μB": 0, "structure_in_HSE06": {"point_group_within_0.1_Å": "1", "in_words": "One Y has 7 O at 2.19 to 2.36 Å, and lies on a site of Zr, which in the perfect crystal has 7 neighbours at a mean 2.16 Å. One Ta has 5 O at 1.92 to 2.07 Å and 2 O at 2.23 to 2.24 Å, and lies on a site of Hf, which in the perfect crystal has 7 neighbours at a mean 2.15 Å.", "nearest_atoms_Å": ["Ta 0.16 -1.34 -1.29", "Y -0.16 1.33 1.29", "O -0.71 0.24 -1.96", "O 0.67 -0.47 0.37", "O 1.13 -2.63 -2.51", "O -1.17 -2.32 -0.08", "O 1.85 -0.35 -1.97", "O 1.25 2.43 2.59", "O -1.42 -2.29 -2.53", "O 1.39 -2.74 -0.05", "O -2.04 0.32 0.49", "O -0.82 0.32 3.21", "O -1.31 2.79 -0.06", "O -1.48 2.76 2.58", "O 1.44 2.42 -0.04"]}, "Bader_charges_and_volumes_in_HSE06": "Y +2.28 e and 11.4 Å³; Ta +3.10 e and 8.9 Å³; the perfect host's Hf +2.78 e and 9.7 Å³; the perfect host's O -1.38 e and 11.9 Å³; the perfect host's Zr +2.74 e and 9.8 Å³", "elastic_dipole_eV": {"HSE06": [3.9, 4.3, 4.5, 2.3, -1.0, -0.8], "DD-r²SCAN": [3.7, 4.4, 4.5, 2.3, -1.1, -0.8], "r²SCAN": [3.7, 4.4, 4.5, 2.1, -1.0, -0.8]}, "relaxation_volume_Å3": {"HSE06": 3.2, "DD-r²SCAN": 3.0, "r²SCAN": 3.1}, "slopes_of_the_formation_energy": {"meV_per_%_of_biaxial_strain": {"(0 0 1)": {"HSE06": -55, "DD-r²SCAN": -54, "r²SCAN": -54}}, "meV_per_%_of_strain_under_uniaxial_stress": {"[1 0 0]": {"HSE06": -19, "DD-r²SCAN": -16, "r²SCAN": -16}}}}, {"charge": -1, "net_spin_μB": 1, "structure_in_HSE06": {"point_group_within_0.04_Å": "1", "in_words": "One Y has 7 O at 2.18 to 2.35 Å, and lies on a site of Zr, which in the perfect crystal has 7 neighbours at a mean 2.16 Å. One Ta has 7 O at 1.95 to 2.29 Å, and lies on a site of Hf, which in the perfect crystal has 7 neighbours at a mean 2.15 Å. The largest moments, in μB, are 0.70 on Ta.", "nearest_atoms_Å": ["Ta 0.18 -1.34 -1.27", "Y -0.18 1.34 1.27", "O 0.67 -0.48 0.41", "O -0.75 0.31 -2.03", "O 1.17 -2.66 -2.55", "O 1.84 -0.29 -2.07", "O -1.26 -2.32 -0.03", "O 1.24 2.43 2.57", "O 1.36 -2.80 -0.02", "O -2.05 0.33 0.48", "O -1.44 -2.32 -2.56", "O -0.82 0.33 3.20", "O -1.32 2.79 -0.07", "O -1.49 2.76 2.56", "O 1.43 2.42 -0.06"]}, "Bader_charges_and_volumes_in_HSE06": "Y +2.27 e and 11.4 Å³; Ta +2.68 e and 10.4 Å³", "elastic_dipole_eV": {"HSE06": [2.9, 9.7, 8.8, 1.0, -1.5, 0.2], "DD-r²SCAN": [3.6, 10.5, 9.5, 1.0, -1.6, 0.2], "r²SCAN": [3.0, 9.7, 8.9, 1.0, -1.6, 0.3]}, "relaxation_volume_Å3": {"HSE06": 5.1, "DD-r²SCAN": 5.4, "r²SCAN": 5.2}, "relaxation_volume_with_the_Fermi_level_at_the_conduction_band_Å3": {"HSE06": 3.3, "DD-r²SCAN": 3.3, "r²SCAN": 3.2}, "slopes_of_the_formation_energy": {"meV_per_%_of_biaxial_strain": {"(0 0 1)": {"HSE06": -74, "DD-r²SCAN": -84, "r²SCAN": -74}}, "meV_per_%_of_strain_under_uniaxial_stress": {"[1 0 0]": {"HSE06": 14, "DD-r²SCAN": 13, "r²SCAN": 14}}}}], "levels": [{"transition": "(0/-1)", "above_the_valence_band_eV": {"HSE06": 4.79, "DD-r²SCAN": 5.15, "r²SCAN": 4.05}, "growth_of_its_distance_from_the_valence_band_meV_per_GPa": {"HSE06": 12, "DD-r²SCAN": 15, "r²SCAN": 13}, "growth_of_its_distance_from_the_conduction_band_meV_per_GPa": {"HSE06": -1, "DD-r²SCAN": -2, "r²SCAN": 0}}], "agreement_of_the_methods": "Each of the defect's volumes and slopes has 3 methods. Of the 8 that aren't close to zero, they agree on every sign, and their range is a median 8% of the largest size. They agree on the order of the charges' volumes.", "series_in_HSE06": {"hydrostatic_pressure": {"volume_change_%": [-1.5, 0.0, 1.5], "pressure_GPa": [3.38, 0.0, -3.06], "band_gap_eV": [5.668, 5.627, 5.598], "charge_0": {"change_in_formation_energy_meV": [61, 0, -64], "mean_distance_from_Y_to_its_7_nearest_O_Å": [2.261, 2.274, 2.287], "mean_distance_from_Ta_to_its_5_nearest_O_Å": [2.001, 2.002, 2.002]}, "charge_-1": {"change_in_formation_energy_meV": [107, 0, -97], "mean_distance_from_Y_to_its_7_nearest_O_Å": [2.259, 2.272, 2.285], "mean_distance_from_Ta_to_its_5_nearest_O_Å": [2.062, 2.067, 2.072]}, "(0/-1)_above_the_valence_band_eV": [4.84, 4.793, 4.761]}, "biaxial_strain_on_(0 0 1)": {"strain_%": [-2.0, -1.0, 0.0, 1.0, 2.0], "stress_GPa": [-10.21, -4.89, 0.0, 4.36, 8.01], "volume_change_per_unit_strain": 1.42, "band_gap_eV": [5.648, 5.638, 5.627, 5.625, 5.643], "rise_of_the_valence_top_beyond_its_mean_slope_meV": [0, -1, 0, -4, -19], "charge_0": {"change_in_formation_energy_meV": [96, 51, 0, -58, -126], "mean_distance_from_Y_to_its_7_nearest_O_Å": [2.251, 2.262, 2.274, 2.286, 2.298], "mean_distance_from_Ta_to_its_5_nearest_O_Å": [1.998, 2.001, 2.002, 2.001, 1.997]}, "charge_-1": {"change_in_formation_energy_meV": [144, 75, 0, -72, -131], "mean_distance_from_Y_to_its_7_nearest_O_Å": [2.249, 2.26, 2.272, 2.284, 2.295], "mean_distance_from_Ta_to_its_5_nearest_O_Å": [2.056, 2.062, 2.067, 2.071, 2.071]}, "(0/-1)_above_the_valence_band_eV": [4.842, 4.818, 4.793, 4.78, 4.789]}, "uniaxial_stress_along_[1 0 0]": {"strain_%": [-1.0, 0.0, 1.0], "stress_GPa": [-3.24, 0.0, 2.98], "volume_change_per_unit_strain": 0.55, "band_gap_eV": [5.607, 5.627, 5.648], "charge_0": {"change_in_formation_energy_meV": [17, 0, -20], "mean_distance_from_Y_to_its_7_nearest_O_Å": [2.27, 2.274, 2.278], "mean_distance_from_Ta_to_its_5_nearest_O_Å": [2.003, 2.002, 2.0]}, "charge_-1": {"change_in_formation_energy_meV": [-14, 0, 14], "mean_distance_from_Y_to_its_7_nearest_O_Å": [2.268, 2.272, 2.276], "mean_distance_from_Ta_to_its_5_nearest_O_Å": [2.066, 2.067, 2.067]}, "(0/-1)_above_the_valence_band_eV": [4.762, 4.793, 4.827]}}, "run_times": ["HSE06 relaxation and search for lower states of the perfect supercell, in the DFT code (144 atoms): 38 s on one H100.", "HSE06 relaxation and search for lower states, in the DFT code, 2 runs (144 atoms): 45 to 52 s each on one H100.", "HSE06 relaxations and searches for lower states under strain of the perfect supercell, in the DFT code, 2 runs (144 atoms): 71 to 140 s each on one H200.", "HSE06 relaxations and searches for lower states under strain of the perfect supercell, in the DFT code (144 atoms): 72 s on one H100.", "HSE06 relaxations and searches for lower states under strain, in the DFT code, 2 runs (144 atoms): 276 to 317 s each on one H100.", "DD-r²SCAN relaxation and search for lower states of the perfect supercell, in the DFT code (144 atoms): 51 s on one H100.", "DD-r²SCAN relaxation and search for lower states, in the DFT code, 2 runs (144 atoms): 52 to 85 s each on one H100.", "r²SCAN relaxation and search for lower states of the perfect supercell, in the DFT code (144 atoms): 185 s on 8 vCPUs (AMD EPYC).", "r²SCAN relaxation and search for lower states, in the DFT code, 2 runs (144 atoms): 403 to 492 s each on 8 vCPUs (AMD EPYC 9755)."]}